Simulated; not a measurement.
{"series": "Single impacts of Ar on bare Si(100), with buckled dimers (p(2×2)), along the normal, aimed at point 1 of an evenly scattered sequence", "what_changes": "the impact's energy", "about": "These values are gathered from the members' own records, and the series may have further members that aren't given here. A pair of members is compared in the methods that have both. The methods disagree on it if two put it in opposite orders, each by more than any stated margin, and it's otherwise too close to tell if one is within that margin. Signs are counted likewise. A percentage is null where the mean size is within the margin. Agreement between methods doesn't show that they're right.", "quantities": [{"quantity": "the share of its energy that the projectile takes away, in %", "methods_and_checks": ["Each value is from one trajectory of a neutral atom into a slab at rest, by Born–Oppenheimer dynamics in VASP in the functional that is named. It hasn't been checked against measurements. The periodic cells are small, which can change what leaves and the damage. Such cells were tested against much larger ones with Ar, on a learned potential. Where either cell lost an atom off its top, both lost as many in about 70%. The counts of broken bonds differed by 28% of their mean. Bonds are judged by distance."], "members": [{"member": "15 eV", "note": "In r²SCAN: The Ar is reflected, and keeps 3.05 eV (20.3% of its energy). Nothing else leaves within 297 fs. Once relaxed, the slab's remaining atoms are within 1 Å of their places, and no bond between them is broken or new.", "r²SCAN": 20.3}, {"member": "25 eV", "note": "In r²SCAN: The Ar is reflected, and keeps 1.07 eV (4.3% of its energy). Nothing else leaves within 463 fs. No bond is left broken or new.", "r²SCAN": 4.3}, {"member": "35 eV", "note": "In r²SCAN: The Ar is reflected, and keeps 1.72 eV (4.9% of its energy). Nothing else leaves within 517 fs. Once relaxed, atoms of the slab that have moved by over 1 Å: 5 Si (the deepest began 3.0 Å beneath the host's top), of which 1 took a like atom's place. The furthest move is 4.53 Å. Bonds between its remaining atoms that are broken: 7 Si–Si. New ones: 12 Si–Si (2.29 to 2.76 Å). Its own record lists a doubt.", "r²SCAN": 4.9}, {"member": "50 eV", "note": "In r²SCAN: The Ar is reflected, and keeps 3.41 eV (6.8% of its energy). Nothing else leaves within 429 fs. Once relaxed, atoms of the slab that have moved by over 1 Å: 11 Si (the deepest began 4.1 Å beneath the host's top), of which 2 took a like atom's place. The furthest move is 4.57 Å. Bonds between its remaining atoms that are broken: 11 Si–Si. New ones: 22 Si–Si (2.36 to 2.72 Å). Its own record lists a doubt.", "r²SCAN": 6.8}, {"member": "75 eV", "note": "In r²SCAN: The Ar is reflected, and keeps 2.28 eV (3.0% of its energy). Nothing else leaves within 579 fs. Once relaxed, atoms of the slab that have moved by over 1 Å: 23 Si (the deepest began 8.2 Å beneath the host's top), of which 8 took a like atom's place. The furthest move is 6.99 Å. Bonds between its remaining atoms that are broken: 29 Si–Si. New ones: 43 Si–Si (2.32 to 2.77 Å). Its own record lists a doubt.", "r²SCAN": 3.0}]}, {"quantity": "the projectile's greatest depth beneath the host's highest atom, in Å", "methods_and_checks": ["Each value is from one trajectory of a neutral atom into a slab at rest, by Born–Oppenheimer dynamics in VASP in the functional that is named. It hasn't been checked against measurements."], "members": [{"member": "15 eV", "r²SCAN": 0.73}, {"member": "25 eV", "r²SCAN": 1.28}, {"member": "35 eV", "note": "Its own record lists a doubt.", "r²SCAN": 1.65}, {"member": "50 eV", "note": "Its own record lists a doubt.", "r²SCAN": 2.78}, {"member": "75 eV", "note": "Its own record lists a doubt.", "r²SCAN": 5.0}]}, {"quantity": "the greatest kinetic energy of any of the slab's atoms, in eV", "methods_and_checks": ["Each value is from one trajectory of a neutral atom into a slab at rest, by Born–Oppenheimer dynamics in VASP in the functional that is named. It hasn't been checked against measurements."], "members": [{"member": "15 eV", "r²SCAN": 1.63}, {"member": "25 eV", "r²SCAN": 4.22}, {"member": "35 eV", "note": "Its own record lists a doubt.", "r²SCAN": 7.02}, {"member": "50 eV", "note": "Its own record lists a doubt.", "r²SCAN": 12.03}, {"member": "75 eV", "note": "Its own record lists a doubt.", "r²SCAN": 20.29}]}, {"quantity": "the potential energy at the step with the greatest force on the projectile, in eV", "methods_and_checks": ["Single points in VASP on structures from one r²SCAN trajectory for each member, counted from the slab at rest and the projectile far away. All the methods share those structures, and what an impact leaves is partly chance, so their agreement doesn't make a jump between members a trend. No such energy has been checked against a measurement."], "members": [{"member": "15 eV", "r²SCAN": 5.7, "r²SCAN+rVV10": 5.55, "PBEsol": 5.14, "RPBE": 6.13}, {"member": "25 eV", "r²SCAN": 8.86, "r²SCAN+rVV10": 8.7, "PBEsol": 8.16, "RPBE": 9.32}, {"member": "35 eV", "note": "Its own record lists a doubt.", "r²SCAN": 11.69, "r²SCAN+rVV10": 11.53, "PBEsol": 10.89, "RPBE": 12.15}, {"member": "50 eV", "note": "Its own record lists a doubt.", "r²SCAN": 15.59, "r²SCAN+rVV10": 15.42, "PBEsol": 14.68, "RPBE": 16.06}, {"member": "75 eV", "note": "Its own record lists a doubt.", "r²SCAN": 21.35, "r²SCAN+rVV10": 21.18, "PBEsol": 20.32, "RPBE": 21.83}], "agreement": {"margin": 0.2, "all methods": {"on_each_member's_sign": {"agree": 5, "disagree": 0}, "on_each_pair's_order": {"agree": 10, "disagree": 0}}, "r²SCAN+rVV10 against r²SCAN": {"on_each_member's_sign": {"agree": 5, "disagree": 0}, "on_each_pair's_order": {"agree": 10, "disagree": 0}, "mean_difference": -0.162, "mean_absolute_difference_as_percent_of_the_mean_size": 1.3, "mean_absolute_difference_in_changes_between_members_as_percent_of_their_mean_size": 0.1}, "PBEsol against r²SCAN": {"on_each_member's_sign": {"agree": 5, "disagree": 0}, "on_each_pair's_order": {"agree": 10, "disagree": 0}, "mean_difference": -0.8, "mean_absolute_difference_as_percent_of_the_mean_size": 6.3, "mean_absolute_difference_in_changes_between_members_as_percent_of_their_mean_size": 3.0}, "RPBE against r²SCAN": {"on_each_member's_sign": {"agree": 5, "disagree": 0}, "on_each_pair's_order": {"agree": 10, "disagree": 0}, "mean_difference": 0.46, "mean_absolute_difference_as_percent_of_the_mean_size": 3.6, "mean_absolute_difference_in_changes_between_members_as_percent_of_their_mean_size": 0.3}}}, {"quantity": "the lasting energy of the relaxed slab and of all that left it, in eV", "methods_and_checks": ["Single points in VASP on structures from one r²SCAN trajectory for each member, counted from the slab at rest and the projectile far away. All the methods share those structures, and what an impact leaves is partly chance, so their agreement doesn't make a jump between members a trend. No such energy has been checked against a measurement. The periodic cells are small, which can change what leaves and the damage. Such cells were tested against much larger ones with Ar, on a learned potential. Where either cell lost an atom off its top, both lost as many in about 70%. The counts of broken bonds differed by 28% of their mean. Bonds are judged by distance."], "members": [{"member": "15 eV", "note": "One k-point couples the damage to its periodic images, so each method's value includes +0.23 eV, by which a shifted 2×2 mesh changes r²SCAN's on the same structures.", "r²SCAN": 0.24, "r²SCAN+rVV10": 0.22, "PBEsol": 0.1, "RPBE": 0.39}, {"member": "25 eV", "note": "No bond is left broken or new."}, {"member": "35 eV", "note": "One k-point couples the damage to its periodic images, so each method's value includes +1.06 eV, by which a shifted 2×2 mesh changes r²SCAN's on the same structures. Its own record lists a doubt.", "r²SCAN": 6.88, "r²SCAN+rVV10": 6.74, "PBEsol": 5.24, "RPBE": 6.1}, {"member": "50 eV", "note": "One k-point couples the damage to its periodic images, so each method's value includes +1.43 eV, by which a shifted 2×2 mesh changes r²SCAN's on the same structures. Its own record lists a doubt.", "r²SCAN": 11.71, "r²SCAN+rVV10": 11.56, "PBEsol": 9.43, "RPBE": 10.31}, {"member": "75 eV", "note": "One k-point couples the damage to its periodic images, so each method's value includes +1.95 eV, by which a shifted 2×2 mesh changes r²SCAN's on the same structures. Its own record lists a doubt.", "r²SCAN": 12.78, "r²SCAN+rVV10": 12.64, "PBEsol": 9.69, "RPBE": 11.1}], "agreement": {"margin": 0.3, "all methods": {"on_each_member's_sign": {"agree": 3, "disagree": 0, "too_close_to_tell": 1}, "on_each_pair's_order": {"agree": 5, "disagree": 0, "too_close_to_tell": 1}}, "r²SCAN+rVV10 against r²SCAN": {"on_each_member's_sign": {"agree": 3, "disagree": 0, "too_close_to_tell": 1}, "on_each_pair's_order": {"agree": 6, "disagree": 0}, "mean_difference": -0.112, "mean_absolute_difference_as_percent_of_the_mean_size": 1.4, "mean_absolute_difference_in_changes_between_members_as_percent_of_their_mean_size": 0.9}, "PBEsol against r²SCAN": {"on_each_member's_sign": {"agree": 3, "disagree": 0, "too_close_to_tell": 1}, "on_each_pair's_order": {"agree": 5, "disagree": 0, "too_close_to_tell": 1}, "mean_difference": -1.79, "mean_absolute_difference_as_percent_of_the_mean_size": 22.6, "mean_absolute_difference_in_changes_between_members_as_percent_of_their_mean_size": 22.4}, "RPBE against r²SCAN": {"on_each_member's_sign": {"agree": 3, "disagree": 0, "too_close_to_tell": 1}, "on_each_pair's_order": {"agree": 6, "disagree": 0}, "mean_difference": -0.928, "mean_absolute_difference_as_percent_of_the_mean_size": 12.7, "mean_absolute_difference_in_changes_between_members_as_percent_of_their_mean_size": 14.4}}}]}